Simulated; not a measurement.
{"series": "Wet etching by HF₂⁻, with 3 further water molecules: SiF₃ bound to a glass's dopant through O", "what_changes": "the group that leaves", "about": "These values are gathered from the members' own records, and the series may have further members that aren't given here. A pair of members is compared in the methods that have both. The methods disagree on it if two put it in opposite orders, each by more than any stated margin, and it's otherwise too close to tell if one is within that margin. Signs are counted likewise. A percentage is null where the mean size is within the margin. Agreement between methods doesn't show that they're right.", "quantities": [{"quantity": "the free-energy barrier at 25 °C, in kJ/mol, as the largest rise from the separate reactants, their complex or an intermediate", "methods_and_checks": ["Each cluster is a free molecule, whose name gives the bond that breaks after a dash, or as atoms 1 and 2 of its SMILES, and one step's rate isn't a film's etch rate. The functionals' values are def2-TZVPD single points by PySCF 2.15.1, in SMD water unless another continuum is named, on B3LYP-D4's structures, which a learned potential proposed, and with B3LYP-D4's vibrations. Any CCSD(T) is Psi4 1.11's DLPNO, with MP2's correction to the basis limit and ωB97M-V's solvation. The separate reactants are the cluster alone, and the etchant with its waters, each at 1 mol/L but for water, which is pure. Every method's barrier is along the path whose top is the lowest found by ωB97M-V, though it may start from a minimum beside that path, and every method's highest free energy is on that same path, which needn't be the lowest by the other methods. These calculations missed their check against measurements. ωB97M-V's barriers are 13 kJ/mol (17%) off on average for molecules in water, and order 49 of 53 clearly different pairs rightly, but its differences are about as far off as the measured ones are large. Against films' etch rates it's 27 kJ/mol (30%) off for Si, Ge and their compounds, and 44 (54%) too low for metals' oxides. It orders only 24 of 35 clear pairs of films rightly, and wrongly makes nitride faster than silica in dilute HF, and Ge slower than Si in H₂O₂."], "members": [{"member": "SiF₃–OSi(OH)₃", "note": "Associative. Its record lists a doubt.", "ωB97M-V": 23.6, "PBE0-D3(BJ)": 33.5, "r²SCAN-D4": 28.2, "LC-ωPBE-D3(BJ)": 30.2, "CCSD(T)": 27.4, "ωB97M-V in C-PCM": 24.0}, {"member": "SiF₃–OB(OH)₂", "note": "Associative. Its record lists a doubt.", "ωB97M-V": 27.7, "PBE0-D3(BJ)": 26.2, "r²SCAN-D4": 22.3, "LC-ωPBE-D3(BJ)": 32.0, "ωB97M-V in C-PCM": 23.5}, {"member": "SiF₃–OB(OH)₃⁻", "note": "Associative. Its record lists a doubt.", "ωB97M-V": 43.8, "PBE0-D3(BJ)": 45.2, "r²SCAN-D4": 29.0, "LC-ωPBE-D3(BJ)": 51.1, "ωB97M-V in C-PCM": 41.6}, {"member": "SiF₃–OPO(OH)₂", "note": "Associative.", "ωB97M-V": 30.7, "PBE0-D3(BJ)": 31.4, "r²SCAN-D4": 35.8, "LC-ωPBE-D3(BJ)": 35.9, "ωB97M-V in C-PCM": 34.7}, {"member": "SiF₃–OAs(OH)₂", "note": "Associative.", "ωB97M-V": 39.7, "PBE0-D3(BJ)": 41.0, "r²SCAN-D4": 23.5, "LC-ωPBE-D3(BJ)": 41.4, "ωB97M-V in C-PCM": 29.3}, {"member": "SiF₃–OGe(OH)₃", "note": "Associative. Its record lists a doubt.", "ωB97M-V": 24.7, "PBE0-D3(BJ)": 33.0, "r²SCAN-D4": 26.2, "LC-ωPBE-D3(BJ)": 29.2, "ωB97M-V in C-PCM": 26.8}, {"member": "SiF₃–OSO₂OH", "note": "Associative.", "ωB97M-V": 18.0, "PBE0-D3(BJ)": 23.0, "r²SCAN-D4": 19.0, "LC-ωPBE-D3(BJ)": 23.8, "ωB97M-V in C-PCM": 19.9}], "agreement": {"margin": 4.0, "all methods": {"on_each_member's_sign": {"agree": 7, "disagree": 0}, "on_each_pair's_order": {"agree": 7, "disagree": 4, "too_close_to_tell": 10}}, "PBE0-D3(BJ) against ωB97M-V": {"on_each_member's_sign": {"agree": 7, "disagree": 0}, "on_each_pair's_order": {"agree": 14, "disagree": 1, "too_close_to_tell": 6}, "mean_difference": 3.59, "mean_absolute_difference_as_percent_of_the_mean_size": 13.5, "mean_absolute_difference_in_changes_between_members_as_percent_of_their_mean_size": 45.9}, "r²SCAN-D4 against ωB97M-V": {"on_each_member's_sign": {"agree": 7, "disagree": 0}, "on_each_pair's_order": {"agree": 9, "disagree": 4, "too_close_to_tell": 8}, "mean_difference": -3.46, "mean_absolute_difference_as_percent_of_the_mean_size": 23.3, "mean_absolute_difference_in_changes_between_members_as_percent_of_their_mean_size": 94.8}, "LC-ωPBE-D3(BJ) against ωB97M-V": {"on_each_member's_sign": {"agree": 7, "disagree": 0}, "on_each_pair's_order": {"agree": 17, "disagree": 0, "too_close_to_tell": 4}, "mean_difference": 5.06, "mean_absolute_difference_as_percent_of_the_mean_size": 17.0, "mean_absolute_difference_in_changes_between_members_as_percent_of_their_mean_size": 19.6}, "ωB97M-V in C-PCM against ωB97M-V": {"on_each_member's_sign": {"agree": 7, "disagree": 0}, "on_each_pair's_order": {"agree": 14, "disagree": 1, "too_close_to_tell": 6}, "mean_difference": -1.2, "mean_absolute_difference_as_percent_of_the_mean_size": 12.1, "mean_absolute_difference_in_changes_between_members_as_percent_of_their_mean_size": 51.8}}}, {"quantity": "the path's highest free energy above the separate reactants at 25 °C, in kJ/mol", "methods_and_checks": ["Each cluster is a free molecule, whose name gives the bond that breaks after a dash, or as atoms 1 and 2 of its SMILES, and one step's rate isn't a film's etch rate. The functionals' values are def2-TZVPD single points by PySCF 2.15.1, in SMD water unless another continuum is named, on B3LYP-D4's structures, which a learned potential proposed, and with B3LYP-D4's vibrations. Any CCSD(T) is Psi4 1.11's DLPNO, with MP2's correction to the basis limit and ωB97M-V's solvation. The separate reactants are the cluster alone, and the etchant with its waters, each at 1 mol/L but for water, which is pure. Every method's barrier is along the path whose top is the lowest found by ωB97M-V, though it may start from a minimum beside that path, and every method's highest free energy is on that same path, which needn't be the lowest by the other methods. These calculations missed their check against measurements. ωB97M-V's barriers are 13 kJ/mol (17%) off on average for molecules in water, and order 49 of 53 clearly different pairs rightly, but its differences are about as far off as the measured ones are large. Against films' etch rates it's 27 kJ/mol (30%) off for Si, Ge and their compounds, and 44 (54%) too low for metals' oxides. It orders only 24 of 35 clear pairs of films rightly, and wrongly makes nitride faster than silica in dilute HF, and Ge slower than Si in H₂O₂."], "members": [{"member": "SiF₃–OSi(OH)₃", "ωB97M-V": 16.5, "PBE0-D3(BJ)": 17.1, "r²SCAN-D4": 6.7, "LC-ωPBE-D3(BJ)": 25.2, "CCSD(T)": 26.6, "ωB97M-V in C-PCM": 10.7}, {"member": "SiF₃–OB(OH)₂", "ωB97M-V": 27.7, "PBE0-D3(BJ)": 26.2, "r²SCAN-D4": 17.3, "LC-ωPBE-D3(BJ)": 32.0, "ωB97M-V in C-PCM": 23.5}, {"member": "SiF₃–OB(OH)₃⁻", "ωB97M-V": 43.8, "PBE0-D3(BJ)": 45.2, "r²SCAN-D4": 29.0, "LC-ωPBE-D3(BJ)": 51.1, "ωB97M-V in C-PCM": 41.6}, {"member": "SiF₃–OPO(OH)₂", "ωB97M-V": -4.0, "PBE0-D3(BJ)": -8.4, "r²SCAN-D4": -15.4, "LC-ωPBE-D3(BJ)": 0.9, "ωB97M-V in C-PCM": -11.1}, {"member": "SiF₃–OAs(OH)₂", "ωB97M-V": 39.7, "PBE0-D3(BJ)": 41.0, "r²SCAN-D4": 23.5, "LC-ωPBE-D3(BJ)": 41.4, "ωB97M-V in C-PCM": 29.3}, {"member": "SiF₃–OGe(OH)₃", "ωB97M-V": 24.7, "PBE0-D3(BJ)": 20.1, "r²SCAN-D4": 12.0, "LC-ωPBE-D3(BJ)": 29.2, "ωB97M-V in C-PCM": 17.0}, {"member": "SiF₃–OSO₂OH", "ωB97M-V": -47.9, "PBE0-D3(BJ)": -56.2, "r²SCAN-D4": -63.4, "LC-ωPBE-D3(BJ)": -46.2, "ωB97M-V in C-PCM": -44.0}], "agreement": {"margin": 4.0, "all methods": {"on_each_member's_sign": {"agree": 6, "disagree": 0, "too_close_to_tell": 1}, "on_each_pair's_order": {"agree": 19, "disagree": 0, "too_close_to_tell": 2}}, "PBE0-D3(BJ) against ωB97M-V": {"on_each_member's_sign": {"agree": 6, "disagree": 0, "too_close_to_tell": 1}, "on_each_pair's_order": {"agree": 19, "disagree": 0, "too_close_to_tell": 2}, "mean_difference": -2.21, "mean_absolute_difference_as_percent_of_the_mean_size": 10.8, "mean_absolute_difference_in_changes_between_members_as_percent_of_their_mean_size": 12.3}, "r²SCAN-D4 against ωB97M-V": {"on_each_member's_sign": {"agree": 6, "disagree": 0, "too_close_to_tell": 1}, "on_each_pair's_order": {"agree": 20, "disagree": 0, "too_close_to_tell": 1}, "mean_difference": -13.0, "mean_absolute_difference_as_percent_of_the_mean_size": 44.4, "mean_absolute_difference_in_changes_between_members_as_percent_of_their_mean_size": 8.8}, "LC-ωPBE-D3(BJ) against ωB97M-V": {"on_each_member's_sign": {"agree": 6, "disagree": 0, "too_close_to_tell": 1}, "on_each_pair's_order": {"agree": 19, "disagree": 0, "too_close_to_tell": 2}, "mean_difference": 4.73, "mean_absolute_difference_as_percent_of_the_mean_size": 16.2, "mean_absolute_difference_in_changes_between_members_as_percent_of_their_mean_size": 8.8}, "ωB97M-V in C-PCM against ωB97M-V": {"on_each_member's_sign": {"agree": 6, "disagree": 0, "too_close_to_tell": 1}, "on_each_pair's_order": {"agree": 20, "disagree": 0, "too_close_to_tell": 1}, "mean_difference": -4.79, "mean_absolute_difference_as_percent_of_the_mean_size": 20.2, "mean_absolute_difference_in_changes_between_members_as_percent_of_their_mean_size": 15.2}}}]}